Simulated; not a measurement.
{"material": "P2₁3 CoSi(110) on F-43m DyNiSb(110)", "family": "metals on semiconductors and insulators", "design": {"substrate": "DyNiSb", "film": "CoSi", "fit": 1}, "method": "One abrupt interface between two stoichiometric slabs in vacuum, at 0 K, with the film strained to the substrate. Indices are on the axes of each space group's standard setting. Each crystal was relaxed beforehand in r²SCAN+rVV10 in VASP. The learned potential PET-MAD ranked its faces and endings, and with D3 chose the arrangement, and but for magnetic metals and some other magnets set the film's thinning and inner displacements and each slab's far face, which DFT holds as they are. r²SCAN+rVV10 in our DFT code (PAW, 480 eV, dipole correction) relaxed up to 6 Å on each side of the interface, and the same atoms of each slab alone, for up to three pairs of endings. The values are those of the pair with the highest work of separation less the cost of its two cuts, which is the potential's less what the bare slabs gain in DFT. Band edges are those of the unstrained bulk crystals in HSE06, plus any spin–orbit shift from r²SCAN in VASP, lined up by the atoms' potentials in each slab's middle, and followed to the interface along any field there.", "check_against_measurements": {"summary": "The barriers were compared with published measurements on 249 pairs, whatever face was measured and with a pair's two barriers related by its measured gap, and were 0.45 eV off for electrons and 0.53 for holes (root mean square), with the largest misses on wide gaps. Their differences between two substrates under one metal beat predicting none, though for electrons only narrowly without the gaps of over 5 eV, but those between two metals on one substrate didn't: they were 0.44 eV off against 0.38, though 70% of those measured at 0.2 eV or more had the right sign. The works were compared with those of 62 pairs, mostly from liquid drops on ceramics or glass and then raised by 28% (the median by which the solid metals' calculated surface energies exceed their liquids' measured surface tensions), and were 0.76 J/m² too high on average, most of all on nitrides, SiC and diamond, and their differences were worse than predicting none (1.04 against 0.54 J/m²). The dipole is unchecked. Where two metals' barriers were calculated to differ by 0.65 eV or more, the measured difference was typically a third of that, so a ranking of metals is the calculation's, and may not hold in real contacts. The 25 electron barriers that were calculated at 0.6 eV or less, with 1.5 eV or more for holes, were 0.5 eV too low on average. About a fifth of the library was added after this comparison: most of its magnets, ordered alloys and semimetals, every crystal of over 24 atoms, and those with Pr, Nd or a noble gas. Eleven electron barriers with those metals, seven of them Cr's, were then 0.77 eV off, or 0.43 without Cr on BN, which was 2.2 eV too low. Three more were stopped unfinished.", "properties": {"electron barrier": {"bar": "missed, with an error in a change of substrate of 0.63 eV, against a bar of 0.40 and 1.31 for predicting no change", "least_change_taken_as_resolved": "0.65 eV"}, "hole barrier": {"bar": "missed, with an error in a change of substrate of 0.80 eV, against a bar of 0.40 and 1.71 for predicting no change", "least_change_taken_as_resolved": "0.8 eV"}}, "failed": {"a barrier's change between two metals on one substrate": "an error of 0.44 eV, against a bar of 0.40 and 0.38 for predicting no change", "work of separation": "an error in a change of 1.04 J/m², against a bar of 0.45 and 0.54 for predicting no change"}}, "known_limit": "Against measurements of liquid metals on crystals with a gap, this method's works of separation did worse than predicting no change. They are those of ideal, clean faces, and can be many times the measured ones, above all on diamond, SiC and nitrides. Where our DFT code holds a lanthanide's 4f shell in the core, it uses pslibrary's PAW files with an added f projector. That projector was set by agreement with VASP, so a repeat in VASP isn't wholly independent.", "warnings": ["The 4f electrons of Dy are held in the core, as for a trivalent atom, by pslibrary's PAW files with an added f projector that was set by agreement with VASP.", "Nothing tests how far the two crystals would react in time, or whether this interface could be grown. Other faces, endings or oxygen contents can give very different values."], "substrate": {"formula": "DyNiSb", "space_group": "F-43m", "lattice_lengths_A": [6.294, 6.294, 6.294], "face": "(110)", "cells_in_the_ending": 1, "outer_planes_before_relaxing": "DyNiSb, DyNiSb at 2.2 Å", "on_the_relaxed_bare_face": "each element's outermost atom lies at a depth of 0.0 Å for Sb, 0.1 Å for Dy and 0.3 Å for Ni", "hse06_gap_eV": 0.43, "r2scan_rvv10_gap_without_spin_orbit_coupling_eV": 0.41, "spin_orbit_coupling_included": true, "bare_ionisation_energy_eV": 3.86, "bare_electron_affinity_eV": 3.43}, "film": {"formula": "CoSi", "space_group": "P2_13", "lattice_lengths_A": [4.376, 4.376, 4.376], "face": "(110)", "cells_in_the_ending": 1, "outer_planes_before_relaxing": "Si, CoSi at 0.6 Å, Co₂ at 1.4 Å, CoSi at 2.1 Å", "on_the_relaxed_bare_face": "each element's outermost atom lies at a depth of 0.0 Å for Si and 0.6 Å for Co", "note": "The lattice lengths are the unstrained crystal's, and the bare levels the strained film's.", "bare_work_function_eV": 5.14}, "fit": "1 cell of CoSi(110) on 1 of DyNiSb(110), with [001] along [1-10], in 28.0 Å² and 62 atoms; the film is strained by +1.7% and +1.7% in the plane and −1.0% along its normal", "values": {"electron_barrier_eV": 0.1, "hole_barrier_eV": 0.33, "work_of_separation_J_per_m2": 2.81, "shortest_distance_across_A": 2.31, "interface_dipole_eV": 1.61}, "standard_errors": {}, "definitions": {"electron_barrier_eV": "The substrate's conduction edge less the Fermi level.", "hole_barrier_eV": "The Fermi level less the substrate's valence edge.", "work_of_separation_J_per_m2": "The energy to part the interface into two relaxed slabs, with the film still strained.", "shortest_distance_across_A": "The shortest distance between an atom of the substrate and one of the film.", "interface_dipole_eV": "How far joining raises the film's levels against the substrate's, from where a common vacuum level puts them."}, "search": ["the learned potential PET-MAD, with D3's dispersion, relaxed 32 placings, and has a work of separation of 2.95 J/m² for this one", "DyNiSb ends, before relaxing and in one cell of its face, in DyNiSb, DyNiSb at 2.2 Å", "CoSi ends, before relaxing and in one cell of its face, in Si, CoSi at 0.6 Å, Co₂ at 1.4 Å, CoSi at 2.1 Å", "CoSi is chiral, and the search may have laid it in either hand", "the potential has no spin, and was given Y in place of Dy"], "other_endings": [], "bonding": "shortest distance across 2.31 Å (Si–Ni, the film's atom first); contacts within 1.17 times their covalent radii and 0.7 Å of both atoms' shortest: Si–Ni 7.1 per nm² at 2.31–2.49 Å, Si–Sb 3.6 per nm² at 2.56 Å, Co–Sb 3.6 per nm² at 2.65 Å, Co–Dy 3.6 per nm² at 2.65 Å, Co–Ni 3.6 per nm² at 2.76 Å, Si–Dy 3.6 per nm² at 2.99 Å", "structure": {"cell_A": [[4.45, 0.0, 0.0], [0.0, 6.294, 0.0], [0.0, 0.0, 48.0]], "symbols": "Dy Ni Sb Dy Ni Sb Dy Ni Sb Dy Ni Sb Dy Ni Sb Dy Ni Sb Dy Ni Sb Dy Ni Sb Dy Ni Sb Dy Ni Sb Si Co Si Co Co Co Si Si Si Co Si Co Co Co Si Si Si Co Si Co Co Co Si Si Si Co Si Co Co Co Si Si", "substrate_atoms": 30, "positions_from_the_learned_potential_A": [[2.22, 3.19, 7.31], [4.45, 1.51, 7.5], [2.23, 0.06, 7.25], [0.0, 6.29, 9.56], [2.22, 4.7, 9.56], [4.45, 3.16, 9.54], [2.23, 3.15, 11.79], [4.45, 1.57, 11.79], [2.23, 0.0, 11.79], [0.0, 0.0, 14.02], [2.23, 4.72, 14.02], [0.0, 3.15, 14.02], [2.23, 3.15, 16.24], [0.0, 1.57, 16.24], [2.23, 0.0, 16.24], [0.0, 0.0, 18.47], [2.23, 4.72, 18.47], [0.0, 3.15, 18.47], [2.23, 3.15, 20.69], [0.0, 1.57, 20.69], [2.23, 0.0, 20.69], [4.45, 6.29, 22.95], [2.23, 4.74, 22.9], [0.0, 3.14, 22.88], [2.24, 3.11, 25.02], [0.01, 1.54, 25.17], [2.21, 0.0, 25.26], [4.44, 0.29, 27.71], [2.2, 4.72, 27.41], [0.02, 3.43, 27.06], [0.88, 1.32, 40.75], [3.13, 0.77, 40.19], [4.4, 5.16, 40.18], [2.13, 4.66, 39.55], [4.41, 3.0, 39.39], [0.89, 0.55, 38.64], [2.23, 2.48, 38.9], [3.04, 6.17, 38.14], [0.82, 4.56, 37.78], [3.12, 3.91, 37.19], [4.44, 2.05, 37.21], [2.16, 1.44, 36.55], [4.39, 6.17, 36.3], [0.89, 3.69, 35.66], [2.22, 5.58, 35.69], [3.04, 3.01, 35.11], [0.82, 1.45, 34.73], [3.12, 0.77, 34.17], [4.44, 5.17, 34.14], [2.16, 4.58, 33.52], [4.38, 3.02, 33.28], [0.91, 0.56, 32.65], [2.23, 2.41, 32.62], [3.02, 6.18, 32.07], [0.84, 4.57, 31.68], [3.12, 3.9, 31.13], [0.01, 2.0, 30.97], [2.17, 1.44, 30.4], [4.37, 6.13, 30.36], [0.87, 3.71, 29.59], [2.25, 5.61, 29.54], [2.96, 3.05, 29.07]], "relaxed_positions_A": [[2.22, 3.19, 7.31], [4.45, 1.51, 7.5], [2.23, 0.06, 7.25], [0.0, 6.29, 9.56], [2.22, 4.7, 9.56], [4.45, 3.16, 9.54], [2.23, 3.15, 11.79], [4.45, 1.57, 11.79], [2.23, 0.0, 11.79], [0.0, 0.0, 14.02], [2.23, 4.72, 14.02], [0.0, 3.15, 14.02], [2.23, 3.15, 16.24], [0.0, 1.57, 16.24], [2.23, 0.0, 16.24], [0.0, 0.0, 18.47], [2.23, 4.72, 18.47], [0.0, 3.15, 18.47], [2.23, 3.15, 20.69], [0.0, 1.57, 20.69], [2.23, 0.0, 20.69], [4.45, 6.3, 22.96], [2.22, 4.74, 22.9], [0.0, 3.15, 22.87], [2.23, 3.12, 25.01], [0.0, 1.57, 25.16], [2.22, 0.02, 25.26], [4.44, 0.32, 27.74], [2.2, 4.73, 27.36], [0.02, 3.46, 27.03], [0.89, 1.3, 40.75], [3.14, 0.75, 40.18], [4.41, 5.15, 40.17], [2.15, 4.64, 39.55], [4.43, 2.98, 39.38], [0.9, 0.53, 38.63], [2.24, 2.46, 38.89], [3.06, 6.15, 38.13], [0.83, 4.55, 37.77], [3.13, 3.89, 37.19], [4.46, 2.03, 37.2], [2.17, 1.43, 36.54], [4.4, 6.15, 36.29], [0.9, 3.67, 35.66], [2.23, 5.56, 35.68], [3.06, 2.99, 35.11], [0.83, 1.43, 34.72], [3.12, 0.76, 34.16], [4.45, 5.15, 34.12], [2.18, 4.56, 33.51], [4.4, 3.0, 33.25], [0.91, 0.54, 32.62], [2.24, 2.4, 32.6], [3.02, 6.16, 32.06], [0.85, 4.54, 31.66], [3.12, 3.9, 31.1], [0.02, 1.98, 30.95], [2.18, 1.41, 30.37], [4.36, 6.09, 30.34], [0.86, 3.7, 29.53], [2.25, 5.59, 29.51], [2.94, 3.04, 29.04]], "largest_force_eV_per_A": 0.011}, "run_times": ["structure search with the learned potential PET-MAD and D3 (62 atoms): 173 s on 16 vCPUs (AMD EPYC).", "r²SCAN+rVV10 potentials and edges of a bulk crystal in our DFT code (3 atoms): 6 s on 16 vCPUs (AMD EPYC).", "HSE06 band edges of a bulk crystal in our DFT code (3 atoms): 20 s on 16 vCPUs (AMD EPYC).", "r²SCAN+rVV10 relaxation of a slab in our DFT code, 3 runs (30 to 62 atoms): 96 to 226 s each on 16 vCPUs (Intel Xeon).", "r²SCAN+rVV10 single point of a slab in our DFT code, 3 runs (30 to 62 atoms): 45 to 213 s each on 16 vCPUs (Intel Xeon)."]}